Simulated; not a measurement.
{"series": "The slip by [0 1 0] on (2 0 1) in D0a crystals", "what_changes": "the crystal", "about": "These values are gathered from the members' own records, and the series may have further members that aren't given here. A pair of members is compared in the methods that have both. The methods disagree on it if two put it in opposite orders, each by more than any stated margin, and it's otherwise too close to tell if one is within that margin. Signs are counted likewise. A percentage is null where the mean size is within the margin. Agreement between methods doesn't show that they're right.", "quantities": [{"quantity": "the highest energy on the straight path, in mJ/m²", "methods_and_checks": ["r²SCAN relaxed a member in the DFT code, with plane waves and PAW, and any other functional is a single point on that structure, scaled to its own volume but for HSE06 and TASK. The energy of slip hasn't been checked against measurements."], "members": [{"member": "Cu3Ge", "r2SCAN": 1174.0, "PBEsol": 1302.0, "RPBE": 957.0, "LDA": 1345.0}, {"member": "Ag3Sn", "r2SCAN": 728.0, "PBEsol": 864.0, "RPBE": 563.0, "LDA": 907.0}], "agreement": {"margin": 5.0, "all methods": {"on_each_member's_sign": {"agree": 2, "disagree": 0}, "on_each_pair's_order": {"agree": 1, "disagree": 0}}, "PBEsol against r2SCAN": {"on_each_member's_sign": {"agree": 2, "disagree": 0}, "on_each_pair's_order": {"agree": 1, "disagree": 0}, "mean_difference": 132.0, "mean_absolute_difference_as_percent_of_the_mean_size": 13.9, "mean_absolute_difference_in_changes_between_members_as_percent_of_their_mean_size": 1.8}, "RPBE against r2SCAN": {"on_each_member's_sign": {"agree": 2, "disagree": 0}, "on_each_pair's_order": {"agree": 1, "disagree": 0}, "mean_difference": -191.0, "mean_absolute_difference_as_percent_of_the_mean_size": 20.1, "mean_absolute_difference_in_changes_between_members_as_percent_of_their_mean_size": 11.7}, "LDA against r2SCAN": {"on_each_member's_sign": {"agree": 2, "disagree": 0}, "on_each_pair's_order": {"agree": 1, "disagree": 0}, "mean_difference": 175.0, "mean_absolute_difference_as_percent_of_the_mean_size": 18.4, "mean_absolute_difference_in_changes_between_members_as_percent_of_their_mean_size": 1.8}}}]}